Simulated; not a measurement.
{"reaction": "MoO2Br2 + Al(C2H5)3 → MoO2(C2H5)Br + Al(C2H5)2Br", "what": "Exchange of ligands in the gas: Br on Mo changes places with C2H5 on the Al of Al(C2H5)3.", "about": "One reaction of two uncharged molecules in the gas. The first is a precursor for atomic layer or chemical vapour deposition, a fragment of one or the product of its earlier exchanges, and the other a co-reactant, etchant, by-product or radical that it may meet. Such reactions run where doses overlap, and are only analogues of those on a surface. The reaction was listed by rule, so the same pair may react faster in another way, and its molecules may never have been made. Each is taken as a monomer, though some, such as BH3 and many of Al's, dimerise. Formulas show which atoms are joined, and no multiple bonds.", "method": {"program": "PySCF 2.15.1, in Gaussian basis sets with density fitting. Elements beyond Kr have scalar-relativistic core potentials, and lighter ones no relativity.", "search": "The learned potential OrbMol-v2 searched each molecule's shapes, conformers and spins. It sought the path from random guesses with the bonds half made, and by drawing the free molecules together, and followed each saddle down on both sides. Isomers of one complex are taken to interconvert freely.", "structures": "The lowest few forms of each molecule and the lowest path's saddles were relaxed in ωB97X-D3(BJ), in def2-TZVP with def2-SVP on C and H. So were that path's intermediates, and the reactants' complex and the deepest one where the potential binds them by over 34 kJ/mol, in one whole spin. That functional also gave the harmonic vibrations (by finite differences), the dipoles, the Mayer bond orders and the Hirshfeld charges, whose free atoms are spherical, spin-restricted Hartree–Fock ones.", "energies": "Single points on those structures in def2-TZVPD, with no counterpoise correction. ωB97M-V is the main method, and each molecule has the spin that is lowest in it. Open shells are unrestricted, and so is a singlet saddle, pair's complex or molecule with a partly filled d shell, where ωB97X-D3(BJ) finds that lower. Those states were tested for stability only in that functional, from which the others start. The d⁰ molecules of Cr, Ru and Os were tested too, unless a doubt says otherwise, but are taken as open shells only where all four functionals prefer that by 8 kJ/mol or more, since exact exchange favours it. Other singlet molecules are restricted and untested. r²SCAN has no exact exchange, and usually puts barriers too low. Spin–orbit coupling is left out, but for the levels of free O, OH and halogen atoms, which are from separate first-order PBE0 runs in our DFT code.", "CCSD(T)": "On restricted Hartree–Fock orbitals with a frozen core, in def2-TZVPP, plus MP2's change on going to def2-QZVPP. It isn't extrapolated to a complete basis. Transition metals' outer s and p shells, and the d shells of Ga to Br and In to I, are correlated in these valence bases with no counterpoise correction, which overbinds their saddles and complexes (by up to 26 kJ/mol, or 39%, in a few tests in MP2).", "thermal_terms": "Ideal gases at 1 bar, of rigid rotors with unscaled harmonic vibrations, each in one conformer. The entropy of modes under about 100 cm⁻¹ is damped by Grimme's formula. All the methods share these terms.", "rates": "Transition-state theory from the free reactants over each saddle, with Eckart's tunnelling. That is in series with their meeting, as hard spheres 5 Å across, and with the products' parting, by detailed balance with such a meeting (or for a single product, with its falling apart at kT/h). They're forward rates, in the limit of high pressure, with any complex in a steady state. An error of 10 kJ/mol changes one eightfold at 300 °C. The shared entropies' error can be tenfold too, and isn't in the spread."}, "known_errors": ["Against measurements on small molecules, ωB97M-V missed three of our five marks. Its reaction enthalpies are off by 7 kJ/mol on average (8%) in 27 cases with no transition metal, which passed, and by 20 (24%) in 14 with one, which missed. Its 16 rates of abstraction are off threefold on average, which passed. Its 12 other rates are off twentyfold, and their changes between like cases by 106%, which missed. The worst are its only two of transition metals: Ti(NMe2)4 with NH3 is ten million times too slow, for no known reason, and Fe(CO)4 with H2, which changes spin, 20,000 times too fast. Its 20 activation energies are off by 7 kJ/mol (42%), which missed. In that order CCSD(T), which lacks that Ti case, is off by 6%, 16%, elevenfold, eightfold and 21%. Four more cases have no calculated rate. Nearly all the rates are of silanes and germanes, and none is of Mo, W, Ru, Rh or Ir, nor of an exchange between centres, a silylation, an addition to an oxo or a transfer of O.", "In 47 random cases with a rate, most of them small, a separate search from other random starts gave one over ten times higher in 1 (2%), by 300,000 times, and over ten times lower in 2.", "DFT refines only the potential's lowest saddle for a stage, unless that fails. "], "molecules": {"MoO2Br2": {"spin": "singlet", "reacting_bonds": ["Mo–Br 2.38 Å, order 1.03"], "charges_e": ["Mo +0.83"], "dipole_D": 1.25, "symmetry_number": 2}, "Al(C2H5)3": {"spin": "singlet", "reacting_bonds": ["Al–C 1.96 Å, order 1.03"], "charges_e": ["Al +0.57"], "dipole_D": 0.0, "symmetry_number": 3}, "MoO2(C2H5)Br": {"spin": "singlet", "reacting_bonds": ["Mo–C 2.09 Å, order 1.03"], "charges_e": ["Mo +0.85"], "dipole_D": 2.93, "symmetry_number": 1}, "Al(C2H5)2Br": {"spin": "singlet", "reacting_bonds": ["Al–Br 2.27 Å, order 1.12"], "charges_e": ["Al +0.54"], "dipole_D": 2.27, "symmetry_number": 2}}, "reaction_enthalpy_at_298_K_kJ_mol": {"ωB97M-V": -64.9, "PW6B95-D3(BJ)": -59.8, "PBE0-D3(BJ)": -61.1, "r²SCAN-D4": -57.1, "CCSD(T)": -60.3, "range": "7.8 kJ/mol, 13% of their mean size", "signs": "agree"}, "of_which_zero_point_kJ_mol": 1.9, "reaction_entropy_at_298_K_J_mol_K": 11.7, "ωB97M-V_reaction_free_energy_at_1_bar_kJ_mol": {"100 °C": -69.4, "200 °C": -70.8, "300 °C": -72.3, "400 °C": -73.8}, "paths": [{"whole_spin": "singlet", "tries": 296, "path": "The lowest found. A lower one may exist.", "stages": [{"imaginary_mode_cm-1": "85i", "enthalpy_over_the_free_reactants_at_298_K_kJ_mol": {"ωB97M-V": -37.3, "PW6B95-D3(BJ)": -51.7, "PBE0-D3(BJ)": -45.8, "r²SCAN-D4": -50.9, "range": "14.4 kJ/mol, 31% of their mean size", "signs": "agree"}, "of_which_zero_point_kJ_mol": 6.1, "entropy_at_298_K_J_mol_K": -206.0, "parting": ["Mo–Br 2.38 Å, order 1.12", "Al–C 2.01 Å, order 0.87"], "forming": ["Mo–C 3.15 Å, order 0.19", "Al–Br 4.39 Å, order 0.00"], "other_bonds_between_the_two": ["O–Al 2.00 Å, order 0.35"], "charge_on_the_first_reactants_atoms_e": 0.2, "structure_Å": "Mo 0.00 0.00 0.00; Br -0.95 -0.02 2.17; Br -0.52 -2.17 -0.82; O -0.70 1.31 -0.82; O 1.61 0.26 0.23; Al 0.09 1.80 -2.60; C 0.87 3.57 -2.22; H 1.59 3.82 -3.03; H 0.08 4.33 -2.30; C 1.57 3.68 -0.86; H 2.00 4.68 -0.68; H 2.40 2.95 -0.77; H 0.88 3.48 -0.03; C -1.50 1.56 -3.72; H -1.21 1.76 -4.77; H -2.26 2.32 -3.48; C -2.12 0.16 -3.62; H -2.48 -0.05 -2.59; H -2.97 0.00 -4.29; H -1.38 -0.63 -3.85; C 1.40 0.28 -2.80; H 1.26 -0.71 -2.35; H 1.18 0.08 -3.87; C 2.88 0.69 -2.65; H 3.57 -0.05 -3.10; H 3.08 1.66 -3.14; H 3.16 0.80 -1.60"}], "lowest_complexes_found": [{"what": "the products' complex", "enthalpy_over_the_free_reactants_at_298_K_kJ_mol": {"ωB97M-V": -169.8, "PW6B95-D3(BJ)": -175.8, "PBE0-D3(BJ)": -168.3, "r²SCAN-D4": -162.4, "range": "13.4 kJ/mol, 8% of their mean size", "signs": "agree"}, "entropy_at_298_K_J_mol_K": -198.7, "parting": ["Mo–Br 2.83 Å, order 0.52", "Al–C 4.11 Å, order 0.00"], "forming": ["Mo–C 2.09 Å, order 1.09", "Al–Br 2.44 Å, order 0.57"], "other_bonds_between_the_two": ["O–Al 1.88 Å, order 0.59"], "charge_on_the_first_reactants_atoms_e": -0.04}, {"what": "the reactants' complex", "enthalpy_over_the_free_reactants_at_298_K_kJ_mol": {"ωB97M-V": -50.2, "PW6B95-D3(BJ)": -61.4, "PBE0-D3(BJ)": -57.1, "r²SCAN-D4": -63.3, "range": "13.1 kJ/mol, 23% of their mean size", "signs": "agree"}, "entropy_at_298_K_J_mol_K": -179.4, "parting": ["Mo–Br 2.36 Å, order 1.10", "Al–C 1.98 Å, order 1.00"], "forming": ["Mo–C 3.80 Å, order 0.00", "Al–Br 5.07 Å, order 0.00"], "other_bonds_between_the_two": ["O–Al 2.05 Å, order 0.31"], "charge_on_the_first_reactants_atoms_e": 0.23}]}], "rates": {"°C": [100, 200, 300, 400], "log10_rate_constant_cm3_per_molecule_and_s": {"ωB97M-V": [-12.0, -12.9, -13.5, -13.9], "PW6B95-D3(BJ)": [-10.1, -11.3, -12.2, -12.8], "PBE0-D3(BJ)": [-10.8, -12.0, -12.7, -13.2], "r²SCAN-D4": [-10.2, -11.4, -12.3, -12.8], "range": [1.9, 1.6, 1.3, 1.1]}, "ωB97M-V_log10_chance_per_collision": [-2.4, -3.4, -4.0, -4.4], "ωB97M-V_limited_at_300_°C_by": "a saddle", "ωB97M-V_tunnelling_factor_at_the_highest_saddle": [1.0, 1.0, 1.0, 1.0]}, "doubts": ["Some of these results are doubtful; see the notes after them."], "notes_on_the_results": {"doubts": ["Its highest saddle lies below the free reactants in electronic energy, where transition-state theory overstates the rate. No barrier was sought on the way into the complex before it."]}, "run_times": ["search over shapes, conformers and spins, with the learned potential OrbMol-v2, 4 runs (5 to 22 atoms): 17 to 98 s each on 4 vCPUs (AMD EPYC).", "ωB97X-D3(BJ) relaxations and vibrations, and single points in four functionals, in PySCF, 4 runs (5 to 22 atoms): 280 to 856 s each on 8 vCPUs (AMD EPYC).", "search for a reaction's path, with the learned potential OrbMol-v2, 2 runs (27 atoms): 894 to 902 s each on 16 vCPUs (Intel Xeon).", "ωB97X-D3(BJ) saddle search and vibrations, and single points in four functionals, in PySCF (27 atoms): 4,346 s on 16 vCPUs (AMD EPYC).", "ωB97X-D3(BJ) relaxation of a complex, its vibrations, and single points in four functionals, in PySCF, 2 runs (27 atoms): 4,825 to 6,337 s each on 16 vCPUs (AMD EPYC, Intel Xeon).", "CCSD(T) in a triple-zeta basis, and MP2 in that and a quadruple-zeta one, in PySCF (5 atoms): 796 s on 8 vCPUs (AMD EPYC).", "CCSD(T) in a triple-zeta basis, and MP2 in that and a quadruple-zeta one, in PySCF (22 atoms): 1,993 s on 32 vCPUs (AMD EPYC).", "CCSD(T) in a triple-zeta basis, and MP2 in that and a quadruple-zeta one, in PySCF, 2 runs (11 to 16 atoms): 936 to 1,607 s each on 16 vCPUs (AMD EPYC)."]}